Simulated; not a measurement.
{"formula": "Fr2SnS4", "space_group": "C2/m", "property": "orbital make-up of the electronic states", "method": {"name": "r²SCAN+rVV10, with Löwdin's projections of the states", "program": "our DFT code", "known_error": "In our tests on 61 crystals, our DFT code and VASP agreed within 0.05 eV on a centre and 1 point on a share nine times in ten, but another choice of orbitals often changes a share by 10 to 60% of itself, and typically moves a centre by 0.1 eV, or by 0.3 for an early metal's d and 0.7 for a metal's p."}, "notes": ["Our DFT code projects the states on free atoms' orbitals, made orthogonal by Löwdin's method, and our own script averages over energy, so counts and shares are approximate.", "A shell's centre is the mean energy of the middle 80% of its filled states, over all its element's atoms, and its marks are the means around their 10% and 90% points. Its count includes its share of the bonds, so a formally empty shell has one too.", "Energies are from the valence-band top, and states are counted down to −17 eV. A shell may have gaps between its marks, so its centre is a mean and needn't be a level. Weight in a distant band can pull a mark far out, and the centre too.", "The shares of the highest filled and the lowest empty state are means over any states that are degenerate with them. Those within 0.3 eV can differ, since a flatter band nearby can outweigh that state.", "The rest of the states lies in shells that aren't named, such as most elements' outer s, or in no orbital, as between the atoms. At the lowest empty state it is so large that the named shells are a poor description. Most metals' empty p shells aren't projected on, so their neighbours' counts and shares take in part of that weight.", "These states are calculated without spin–orbit coupling, which would split Sn 5p.", "The remaining notes are on the crystal's structure and ground state.", "Rough estimates, from structures that learned potentials relaxed, put some other structures of this formula higher, and DFT didn't calculate them.", "Nearly all the compounds of Fr from which the hull is built are copies of like elements' compounds, so a missing competing phase is likelier than usual.", "The gap in r²SCAN+rVV10 is typically 20 to 30% too narrow, by our tests."], "structure": {"cell": {"a": 15.263, "b": 7.529, "c": 10.104, "beta": 122.44}, "sites": [["Fr", "4i", 0.0832, 0, 0.3499], ["Fr", "4i", 0.3363, 0, 0.209], ["Sn", "4i", 0.341, 0, 0.7928], ["S", "4i", 0.1787, 0, 0.764], ["S", "4i", 0.3752, 0, 0.5946], ["S", "8j", 0.0755, 0.2453, 0.0242]], "relaxed_in": "r²SCAN+rVV10", "starting_structure": "a guess, made by putting other elements into another crystal's structure, with its cell estimated from like compounds, by learned potentials and a fit to DFT's volumes"}, "values": {"filled_shells": {"Sn 5s": {"electrons_per_atom": 1.2, "centre_eV": -8.25, "lower_mark_eV": -12.8, "upper_mark_eV": -4.7}, "Sn 5p": {"electrons_per_atom": 2.0, "centre_eV": null, "lower_mark_eV": null, "upper_mark_eV": -1.5}, "S 3p": {"electrons_per_atom": 4.7, "centre_eV": -2.04, "lower_mark_eV": -5.6, "upper_mark_eV": -0.6}}, "shares_within_0.3_eV_of_the_valence_band_top_percent": {"S 3p": 96, "Sn 5p": 1, "the rest": 4}, "shares_within_0.3_eV_of_the_conduction_band_bottom_percent": {"S 3p": 45, "Sn 5s": 21, "Sn 5p": 4, "the rest": 30}, "shares_of_the_highest_filled_state_percent": {"S 3p": 96, "the rest": 3}, "shares_of_the_lowest_empty_state_percent": {"S 3p": 37, "Sn 5s": 20, "Sn 5p": 2, "the rest": 41}}, "ground_state": {"method": "r²SCAN+rVV10", "program": "our DFT code", "energy_above_hull_meV_per_atom": 16, "magnetic_order": "none"}, "notes_on_the_results": {"notes": ["Part of Sn 5p lies far down, among the s bands, which pull its lower mark down to −12.2 eV, and can pull its centre too, which comes out at −5.45 eV, so neither is given as a value."]}, "run_times": {"this_property": ["Our DFT code, r²SCAN+rVV10 single point with density of states (14 atoms, 4×4×4 k-mesh, 9×9×9 k-mesh for the density of states): 1.7 min on 16 vCPUs (Intel Xeon)."]}}